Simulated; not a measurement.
{"formula": "LaMnIn4", "space_group": "Pmma", "property": "plasma frequency and Fermi velocity", "method": {"name": "r²SCAN", "program": "The DFT code and BoltzTraP2 26.3.1", "known_error": "In our tests on 28 metals, its plasma frequencies missed the measured ones by 13% in the median and were mostly too high, most of all in the magnets Fe and FeSn, at 1.7 and 2.6 times the measured."}, "notes": ["BoltzTraP2 interpolated the bands from 822 irreducible k-points. The sums over the Fermi surface are at 300 K, without spin–orbit coupling. The plasma frequency is Drude's, unscreened. All electrons are taken to have one mean free path λ, which isn't calculated. Correlations that make electrons heavier are left out.", "These are the figures of the magnetic order that is given, and can change much with that order.", "The remaining notes are on the crystal's structure and ground state.", "r²SCAN can give a metal moments that are too large, or that the real one lacks, and can choose the wrong order."], "caution": "The crystal's structure or ground state is in some doubt; see the notes after the results.", "structure": {"cell": {"a": 8.526, "b": 4.508, "c": 7.653}, "sites": [["La", "2e", 0.25, 0, 0.3743], ["Mn", "2e", 0.25, 0, 0.7907], ["In", "2a", 0, 0, 0], ["In", "2f", 0.25, 0.5, 0.0527], ["In", "4j", 0.0668, 0.5, 0.6793]], "relaxed_in": "r²SCAN", "starting_structure": "a guess, made by putting other elements into a structure that a learned potential had relaxed, and scaling its cell"}, "values": {"plasma_frequency_eV": 2.45, "rms_fermi_velocity_1e5_m_per_s": 4.06, "resistivity_times_mean_free_path_1e-16_ohm_m2": 36.7, "lowest_plasma_frequency_eV": 1.94, "highest_plasma_frequency_eV": 2.74, "resistivity_times_mean_free_path_along_best_axis_1e-16_ohm_m2": 29.1, "resistivity_times_mean_free_path_along_worst_axis_1e-16_ohm_m2": 54.9}, "ground_state": {"method": "r²SCAN", "program": "dft", "energy_above_hull_meV_per_atom": 75, "magnetic_order": "antiferromagnetic"}, "notes_on_the_results": {"notes": ["The plasma frequency is 2.74 eV along b, 2.60 along a and 1.94 along c, with a root mean square of 2.45. On their own k-mesh, these sums have 0.34 states per eV and atom at the Fermi level.", "The resistivity times λ is 29.1 × 10⁻¹⁶ Ω m² along b, 34.3 along a and 54.9 along c, with a harmonic mean of 36.7.", "The remaining notes are on the crystal's structure and ground state.", "Another structure of this formula, one built by analogy with a form of LaNiIn₄, in space group Cmcm, lies 40 meV per atom below the crystal."]}, "run_times": {"this_property": ["r²SCAN single point with band energies, 7 runs (12 atoms, 320 k-points, spin-polarised): from 46 s (bands at 60 k-points) to 2.2 min (bands at 822 k-points) on 16 vCPUs (AMD EPYC), summing to 12 min.", "BoltzTraP2, band interpolation and Boltzmann transport, 4 runs (12 atoms, 12 bands): from 3 s (60 irreducible k-points) to 8 s (822 irreducible k-points) on 4 vCPUs (AMD EPYC), summing to 19 s.", "Together these used 3.1 vCPU-hours."]}}